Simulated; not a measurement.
{"property": "ideal hydrostatic tensile strength", "host": "AlAs", "host_structure": "zinc-blende", "load": "hydrostatic tension", "series": ["Ideal strengths of zinc-blende AlAs", "The ideal strength of crystals in hydrostatic tension"], "definition": "The crystal is expanded, with its atoms relaxed and its shape set so that the stress is the same in every direction. The strain is the mean linear one. The x axis is along [1 0 0]. The ideal strength is the first peak of the true stress against the engineering strain, along a path that keeps the cell's periodicity and the symmetry that the load leaves. It is an upper bound for a crystal with no defects, and real ones usually fail far below it.", "method": "r²SCAN, PBEsol and RPBE each relaxed the crystal and followed its own path, in VASP 6.6.1 (a patched build), in a cell of 2 atoms with 5,832 k-points and Gaussian smearing of 0.1 eV. All values are from plane waves to 600 eV and the PAW datasets Al and As_d. Stresses were corrected for the basis's Pulay stress. An optimiser of ours relaxed whatever the load's symmetry leaves free, until what was left should change the stress by about 1% or 0.02 GPa, though a point, even the peak, can be some 6% high where the crystal is about to give way. A fall of under 2% or 0.03 GPa isn't counted as a peak. The peak is the highest calculated point, so its strain can be off by half a step, and its stress can be about 2% low. HSE06 is a single point at r²SCAN's peak, on 125 k-points. Its stress is the slope of its energy along that path, with r²SCAN's change to the finer mesh added, so it only estimates its own peak. The runs had no spin, and at the highest stress a start from parallel moments found no lower state. r²SCAN's path was tested near its highest stress, and further back if it was unstable there. The test took the phonons by finite displacements (Phonopy), at the 16 wavevectors of a supercell of 32 atoms with 32 k-points, and long waves in every direction from the elastic constants under that stress. It misses instabilities at other wavevectors, and any that has healed by that strain. Wavevectors are in the conventional cell's reciprocal vectors. Gaps are those on the k-mesh. There is no spin–orbit coupling, zero-point motion or temperature.", "known_errors": "Values of this sort haven't been checked against measurements. In a sample of cases, a finer k-mesh with less smearing moved most peaks by under 1%, but several metals' by up to 7%. Where a curve pauses, the mesh can also decide whether that pause counts as the first peak, and so change the value severalfold. Single points in a second code, our DFT code, on the same structures gave most peak stresses within 2%, and all over 1 GPa within 6%. Where PBEsol's peak was estimated in the same way as HSE06's, as a test, it missed that functional's own by 1% at the median, but by over 10% in a few cases.", "peak_stress_GPa": {"r2SCAN": 12.5, "PBEsol": 11.8, "RPBE": 10.1, "HSE06": 12.5}, "agreement": "The methods span 2.4 GPa, or 20% of their mean size.", "strain_at_the_peak_percent": {"r2SCAN": 16.0, "PBEsol": 16.0, "RPBE": 14.0}, "how_the_path_ends": {"r2SCAN, PBEsol and RPBE": "The stress passes through a smooth peak."}, "earlier_instability": "In r²SCAN no tested phonon or long wave is clearly unstable at a strain of 12.0%, where the stress is 98% of its highest.", "peak_stress_over_three_times_the_bulk_modulus_r2SCAN": 0.055, "unstrained_crystal": {"space_group": "F-43m (216)", "conventional_cell_to_which_the_indices_refer": {"r2SCAN": {"a_ang": 5.675}, "PBEsol": {"a_ang": 5.675}, "RPBE": {"a_ang": 5.769}}, "three_times_the_bulk_modulus_from_the_elastic_constants_r2SCAN_GPa": 228, "the_same_from_a_parabola_through_the_path's_first_three_points_r2SCAN_GPa": 227, "structure_r2SCAN": {"cell_ang": [[0.0, 2.838, 2.838], [2.838, 0.0, 2.838], [2.838, 2.838, 0.0]], "atoms_ang": ["Al 0.000 0.000 0.000", "As 1.419 1.419 1.419"]}}, "path_r2SCAN": {"columns": ["strain_percent", "stress_GPa", "energy_meV_per_atom", "volume_change_percent", "the_Al–As_bond_that_stretches_most_ang", "gap_eV"], "rows": ["0.0 | 0.0 | 0.0 | 0.0 | 2.457 | 1.81", "0.8 | 1.73 | 3.1 | 2.4 | 2.477 | 1.84", "2.0 | 3.98 | 18.5 | 6.1 | 2.507 | 1.89", "4.0 | 6.95 | 69.0 | 12.5 | 2.556 | 1.66", "6.0 | 9.11 | 145.5 | 19.1 | 2.605 | 1.21", "8.0 | 10.7 | 242.7 | 26.0 | 2.654 | 0.8", "10.0 | 11.6 | 356.2 | 33.1 | 2.703 | 0.41", "12.0 | 12.2 | 482.0 | 40.5 | 2.752 | 0.0", "14.0 | 12.5 | 616.9 | 48.2 | 2.801 | 0.0", "16.0 | 12.5 | 758.1 | 56.1 | 2.851 | 0.0", "18.0 | 12.3 | 903.5 | 64.3 | 2.9 | 0.0", "20.0 | 12.0 | 1051.1 | 72.8 | 2.949 | 0.0"]}, "tests_of_stability_r2SCAN": {"columns": ["strain_percent", "lowest_phonon", "stiffness_of_the_softest_long_wave_GPa"], "rows": ["12.0 | 2.84 THz at q = (0, 0.5, -0.5) | 22.6"]}, "path_PBEsol_strain_percent_and_stress_GPa": "0.0 0.01; 0.8 1.65; 2.0 3.78; 4.0 6.58; 6.0 8.62; 8.0 10.0; 10.0 11.0; 12.0 11.5; 14.0 11.8; 16.0 11.8; 18.0 11.6; 20.0 11.4", "path_RPBE_strain_percent_and_stress_GPa": "0.0 0.0; 0.8 1.43; 2.0 3.3; 4.0 5.75; 6.0 7.5; 8.0 8.7; 10.0 9.47; 12.0 9.91; 14.0 10.1; 16.0 10.1; 18.0 9.94; 20.0 9.68", "at_the_highest_stress_r2SCAN": {"space_group": "F-43m (216)", "stresses_xx_yy_zz_yz_xz_xy_GPa_tension_positive": [12.5, 12.5, 12.5, 0.0, 0.0, 0.0], "bonds_in_the_cell_with_their_lengths_unstrained_and_here_ang": ["4 Al–As: 2.46 to 2.85"], "structure": {"cell_ang": [[0.0, 3.292, 3.292], [3.292, 0.0, 3.292], [3.292, 3.292, 0.0]], "atoms_ang": ["Al 0.000 0.000 0.000", "As 1.646 1.646 1.646"]}}, "gaps_there_on_HSE06's_mesh_eV": {"HSE06": 0.0, "r2SCAN": 0.0}, "run_times": ["r²SCAN relaxation of the crystal, in VASP (2 atoms): 198 s on 16 vCPUs (AMD EPYC).", "r²SCAN relaxations along the path, in VASP (2 atoms): 429 s on 16 vCPUs (Intel Xeon).", "r²SCAN single point at the peak, and a trial of moments, in VASP (2 atoms): 162 s on 16 vCPUs (AMD EPYC).", "HSE06 single point at the peak, in VASP (2 atoms): 139 s on 32 vCPUs (Intel Xeon).", "r²SCAN single point at the peak, in VASP (2 atoms): 12 s on 16 vCPUs (AMD EPYC).", "r²SCAN phonons and stiffness of the unstrained crystal, in VASP (32 atoms): 2,181 s on 32 vCPUs (AMD EPYC).", "r²SCAN phonons and stiffness of the strained crystal, in VASP (32 atoms): 2,087 s on 32 vCPUs (Intel Xeon).", "PBEsol relaxation of the crystal, in VASP (2 atoms): 16 s on 16 vCPUs (AMD EPYC).", "PBEsol relaxations along the path, in VASP (2 atoms): 148 s on 16 vCPUs (AMD EPYC).", "RPBE relaxation of the crystal, in VASP (2 atoms): 34 s on 16 vCPUs (AMD EPYC).", "RPBE relaxations along the path, in VASP (2 atoms): 161 s on 16 vCPUs (AMD EPYC)."]}